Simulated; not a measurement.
{"material": "amorphous Al₅₇Si₂₅Y₁₈ oxide", "family": "silicate, aluminate and oxynitride glasses", "design": {"Al": 57, "Mg": 0, "Sr": 0, "La": 0, "Y": 18, "Sc": 0, "Ta": 0, "Ti": 0, "nitrogen": 0}, "nominal_atomic_percent": {"Al": 21.71, "Si": 9.52, "Y": 6.86, "O": 61.91}, "method": "One small cell of this glass, which a learned potential quenched from the melt. r²SCAN in the DFT code relaxed the atoms without spin, in a cell whose volume the potential had set, and HSE06 was run on the result. A gap lies between a cell's highest filled and lowest empty levels at Γ, so tail and defect states count. The formation energy is from the elements' crystals and O₂ and N₂ molecules, with no correction. The quench is many orders of magnitude faster than any real melt's, and the glass has no hydrogen or pores, so a deposited film may be denser or lighter. This composition may crystallise or unmix when it is really melted.", "check_against_measurements": "None of these values has been checked against measurements.", "atoms_in_the_cell": {"Al": 17, "O": 49, "Si": 8, "Y": 5}, "shows_crystalline_order": false, "formation_energy_ev_per_atom": -3.187, "r2scan_gap_ev": 4.398, "hse06_gap_ev": 5.479, "relaxation": {"converged": true, "steps": 6, "energy_change_ev": -0.073, "largest_force_left_ev_per_angstrom": 0.038}, "structure_from_the_learned_potential": {"cubic_cell_side_angstrom": 9.996, "positions_angstrom": {"Al": [[7.283, 7.296, 8.881], [2.356, 8.235, 2.689], [7.231, 9.548, 1.073], [9.723, 9.309, 2.641], [7.918, 2.314, 1.374], [9.764, 8.059, 9.7], [6.668, 9.407, 6.819], [7.639, 8.411, 4.151], [6.504, 1.412, 4.364], [3.036, 3.474, 7.052], [3.854, 0.559, 7.431], [5.024, 2.976, 2.571], [9.878, 6.245, 2.554], [1.31, 9.026, 6.914], [1.79, 9.8, 0.128], [0.075, 4.221, 7.207], [5.358, 5.614, 3.319]], "O": [[1.656, 6.68, 3.019], [8.117, 0.428, 7.214], [4.127, 4.312, 3.451], [0.219, 9.361, 0.95], [0.292, 6.563, 0.659], [6.105, 8.111, 7.945], [6.366, 2.741, 5.581], [3.136, 3.221, 8.78], [5.579, 0.688, 7.544], [7.961, 9.752, 2.706], [6.595, 9.724, 5.014], [6.435, 4.264, 7.554], [3.281, 1.875, 6.416], [9.556, 2.327, 1.934], [9.056, 5.348, 6.265], [3.836, 8.863, 3.536], [1.032, 8.952, 8.692], [8.028, 7.849, 5.821], [4.414, 2.438, 0.991], [0.431, 4.669, 8.816], [1.842, 1.693, 0.737], [3.0, 9.305, 6.556], [0.663, 7.529, 6.289], [8.024, 8.34, 0.107], [1.87, 2.596, 3.289], [0.575, 0.484, 6.179], [6.234, 7.44, 3.569], [8.912, 7.133, 8.196], [3.256, 0.63, 9.156], [0.048, 4.831, 3.672], [1.391, 4.225, 1.24], [2.796, 8.633, 0.992], [7.346, 1.089, 0.279], [6.505, 6.124, 9.93], [1.565, 4.078, 6.304], [4.798, 1.562, 3.69], [5.609, 8.927, 1.386], [1.318, 9.554, 3.335], [2.67, 5.977, 9.611], [4.392, 6.776, 2.186], [6.93, 2.493, 2.859], [5.913, 4.619, 1.938], [6.342, 5.139, 4.803], [9.139, 7.728, 3.287], [4.182, 4.497, 6.216], [9.199, 2.673, 7.188], [8.561, 1.705, 4.824], [7.593, 3.638, 0.214], [8.269, 5.462, 2.027]], "Si": [[5.776, 4.208, 6.085], [1.104, 2.736, 1.878], [1.26, 5.337, 0.004], [3.284, 2.13, 9.922], [9.183, 6.958, 6.551], [7.152, 5.019, 0.961], [5.052, 8.192, 2.722], [9.17, 1.276, 6.274]], "Y": [[2.845, 0.827, 4.477], [8.252, 3.944, 4.256], [4.275, 7.26, 9.961], [7.063, 2.281, 8.269], [2.138, 4.766, 4.206]]}}, "structure_relaxed_by_dft": {"cubic_cell_side_angstrom": 9.996, "positions_angstrom": {"Al": [[7.28, 7.307, 8.888], [2.344, 8.24, 2.68], [7.225, 9.563, 1.086], [9.716, 9.321, 2.656], [7.926, 2.332, 1.371], [9.76, 8.065, 9.711], [6.643, 9.412, 6.834], [7.62, 8.402, 4.171], [6.528, 1.418, 4.373], [3.046, 3.466, 7.037], [3.837, 0.563, 7.424], [5.022, 2.98, 2.565], [9.873, 6.251, 2.581], [1.32, 9.013, 6.922], [1.785, 9.799, 0.128], [0.083, 4.219, 7.212], [5.375, 5.6, 3.288]], "O": [[1.649, 6.694, 3.04], [8.093, 0.434, 7.214], [4.13, 4.314, 3.444], [0.22, 9.352, 0.965], [0.316, 6.572, 0.664], [6.085, 8.111, 7.963], [6.376, 2.72, 5.624], [3.156, 3.211, 8.768], [5.561, 0.697, 7.552], [7.955, 9.762, 2.721], [6.573, 9.72, 5.027], [6.439, 4.307, 7.531], [3.285, 1.867, 6.391], [9.566, 2.335, 1.934], [9.073, 5.349, 6.269], [3.828, 8.851, 3.534], [1.025, 8.945, 8.698], [8.012, 7.836, 5.839], [4.402, 2.409, 0.997], [0.428, 4.669, 8.824], [1.838, 1.69, 0.744], [3.011, 9.28, 6.578], [0.655, 7.532, 6.289], [8.021, 8.344, 0.121], [1.881, 2.606, 3.293], [0.571, 0.471, 6.199], [6.219, 7.436, 3.568], [8.905, 7.139, 8.199], [3.234, 0.63, 9.144], [0.059, 4.813, 3.657], [1.421, 4.223, 1.235], [2.794, 8.618, 0.98], [7.362, 1.098, 0.284], [6.494, 6.13, 9.918], [1.566, 4.066, 6.306], [4.819, 1.56, 3.689], [5.607, 8.936, 1.397], [1.321, 9.572, 3.333], [2.676, 5.965, 9.586], [4.393, 6.771, 2.168], [6.945, 2.522, 2.865], [5.911, 4.607, 1.906], [6.352, 5.103, 4.775], [9.143, 7.743, 3.316], [4.183, 4.491, 6.191], [9.181, 2.684, 7.149], [8.561, 1.661, 4.822], [7.614, 3.657, 0.203], [8.261, 5.501, 2.015]], "Si": [[5.777, 4.203, 6.067], [1.112, 2.748, 1.879], [1.258, 5.339, 0.014], [3.276, 2.12, 9.919], [9.18, 6.957, 6.556], [7.15, 5.032, 0.949], [5.044, 8.183, 2.712], [9.165, 1.256, 6.282]], "Y": [[2.867, 0.836, 4.455], [8.284, 3.913, 4.297], [4.26, 7.235, 9.949], [7.046, 2.319, 8.228], [2.152, 4.79, 4.22]]}}, "run_times": ["a learned potential's quench at 7 K/ps in LAMMPS, 4 melts to a run, 4 runs (399 atoms): 4,275 to 4,366 s each on 4 vCPUs (AMD EPYC).", "a learned potential's quench of 6 small cells in LAMMPS (79 atoms): 254 s on 4 vCPUs (AMD EPYC).", "r²SCAN relaxation, 6 runs (79 to 81 atoms): 23 to 87 s each on 16 vCPUs (Intel Xeon).", "r²SCAN single point, 6 runs (79 to 81 atoms): 6 to 14 s each on 16 vCPUs (AMD EPYC, Intel Xeon).", "HSE06 single point, 6 runs (79 to 81 atoms): 16 to 29 s each on 16 vCPUs (AMD EPYC, Intel Xeon)."]}